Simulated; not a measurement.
{"series": "Pairs of Mg on a site of C with a defect on a site of C in diamond, at the charge -2", "what_changes": "the partner", "about": "These values are gathered from the members' own records, and the series may have further members that aren't given here. A pair of members is compared in the methods that have both. The methods disagree on it if two put it in opposite orders, each by more than any stated margin, and it's otherwise too close to tell if one is within that margin. Signs are counted likewise. A percentage is null where the mean size is within the margin. Agreement between methods doesn't show that they're right.", "quantities": [{"quantity": "the relaxation volume with the Fermi level tied to the valence band's edge, in Å³", "methods_and_checks": ["Plane-wave PAW DFT, from supercells' stresses, with each method on its own lattice. Against measurements, and as a share of their mean size, HSE06 missed the volumes of 12 dopants in Si, Ge, GaAs and diamond by 20% on average, the pressure shifts of 16 levels in Si, Ge, GaAs and InP by 19%, and the traceless dipoles of 6 defects in Si and diamond by 26%, with every clear sign right. Most of those levels' shifts are largely the band's own. No other host was checked, and so no oxide or nitride."], "members": [{"member": "Be on a site of C", "HSE06": 11.2, "DD-r²SCAN": 11.2, "r²SCAN": 11.4}, {"member": "Mg on a site of C", "HSE06": 17.7, "DD-r²SCAN": 17.8, "r²SCAN": 18.1}, {"member": "O on a site of C", "HSE06": 12.3, "DD-r²SCAN": 12.4, "r²SCAN": 12.7}, {"member": "a vacancy of C", "HSE06": 6.4, "DD-r²SCAN": 6.4, "r²SCAN": 6.4}], "agreement": {"margin": 0.7, "all methods": {"on_each_member's_sign": {"agree": 4, "disagree": 0}, "on_each_pair's_order": {"agree": 6, "disagree": 0}}, "DD-r²SCAN against HSE06": {"on_each_member's_sign": {"agree": 4, "disagree": 0}, "on_each_pair's_order": {"agree": 6, "disagree": 0}, "mean_difference": 0.05, "mean_absolute_difference_as_percent_of_the_mean_size": 0.4, "mean_absolute_difference_in_changes_between_members_as_percent_of_their_mean_size": 1.1}, "r²SCAN against HSE06": {"on_each_member's_sign": {"agree": 4, "disagree": 0}, "on_each_pair's_order": {"agree": 6, "disagree": 0}, "mean_difference": 0.25, "mean_absolute_difference_as_percent_of_the_mean_size": 2.1, "mean_absolute_difference_in_changes_between_members_as_percent_of_their_mean_size": 4.0}}}]}